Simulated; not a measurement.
{"reaction": "RuOF4 + Si2H6 → RuH(O)F3 + SiH3SiH2F", "what": "Exchange of ligands in the gas: F on Ru changes places with H on the Si of Si2H6.", "about": "One reaction of two uncharged molecules in the gas. The first is a precursor for atomic layer or chemical vapour deposition, a fragment of one or the product of its earlier exchanges, and the other a co-reactant, etchant, by-product or radical that it may meet. Such reactions run where doses overlap, and are only analogues of those on a surface. The reaction was listed by rule, so the same pair may react faster in another way, and its molecules may never have been made. Each is taken as a monomer, though some, such as BH3 and many of Al's, dimerise. Formulas show which atoms are joined, and no multiple bonds.", "method": {"program": "PySCF 2.15.1, in Gaussian basis sets with density fitting. Elements beyond Kr have scalar-relativistic core potentials, and lighter ones no relativity.", "search": "The learned potential OrbMol-v2 searched each molecule's shapes, conformers and spins. It sought the path from random guesses with the bonds half made, and by drawing the free molecules together, and followed each saddle down on both sides. Isomers of one complex are taken to interconvert freely.", "structures": "The lowest few forms of each molecule and the lowest path's saddles were relaxed in ωB97X-D3(BJ), in def2-TZVP with def2-SVP on C and H. So were that path's intermediates, and the reactants' complex and the deepest one where the potential binds them by over 34 kJ/mol, in one whole spin. That functional also gave the harmonic vibrations (by finite differences), the dipoles, the Mayer bond orders and the Hirshfeld charges, whose free atoms are spherical, spin-restricted Hartree–Fock ones.", "energies": "Single points on those structures in def2-TZVPD, with no counterpoise correction. ωB97M-V is the main method, and each molecule has the spin that is lowest in it. Open shells are unrestricted, and so is a singlet saddle, pair's complex or molecule with a partly filled d shell, where ωB97X-D3(BJ) finds that lower. Those states were tested for stability only in that functional, from which the others start. The d⁰ molecules of Cr, Ru and Os were tested too, unless a doubt says otherwise, but are taken as open shells only where all four functionals prefer that by 8 kJ/mol or more, since exact exchange favours it. Other singlet molecules are restricted and untested. r²SCAN has no exact exchange, and usually puts barriers too low. Spin–orbit coupling is left out, but for the levels of free O, OH and halogen atoms, which are from separate first-order PBE0 runs in our DFT code.", "CCSD(T)": "On restricted Hartree–Fock orbitals with a frozen core, in def2-TZVPP, plus MP2's change on going to def2-QZVPP. It isn't extrapolated to a complete basis. Transition metals' outer s and p shells, and the d shells of Ga to Br and In to I, are correlated in these valence bases with no counterpoise correction, which overbinds their saddles and complexes (by up to 26 kJ/mol, or 39%, in a few tests in MP2).", "thermal_terms": "Ideal gases at 1 bar, of rigid rotors with unscaled harmonic vibrations, each in one conformer. The entropy of modes under about 100 cm⁻¹ is damped by Grimme's formula. All the methods share these terms."}, "known_errors": ["Against measurements on small molecules, ωB97M-V missed three of our five marks. Its reaction enthalpies are off by 7 kJ/mol on average (8%) in 27 cases with no transition metal, which passed, and by 20 (24%) in 14 with one, which missed. Its 16 rates of abstraction are off threefold on average, which passed. Its 12 other rates are off twentyfold, and their changes between like cases by 106%, which missed. The worst are its only two of transition metals: Ti(NMe2)4 with NH3 is ten million times too slow, for no known reason, and Fe(CO)4 with H2, which changes spin, 20,000 times too fast. Its 20 activation energies are off by 7 kJ/mol (42%), which missed. In that order CCSD(T), which lacks that Ti case, is off by 6%, 16%, elevenfold, eightfold and 21%. Four more cases have no calculated rate. Nearly all the rates are of silanes and germanes, and none is of Mo, W, Ru, Rh or Ir, nor of an exchange between centres, a silylation, an addition to an oxo or a transfer of O.", "In 47 random cases with a rate, most of them small, a separate search from other random starts gave one over ten times higher in 1 (2%), by 300,000 times, and over ten times lower in 2.", "DFT refines only the potential's lowest saddle for a stage, unless that fails. "], "molecules": {"RuOF4": {"spin": "singlet", "other_spins_over_it_kJ_mol": {"triplet": {"ωB97M-V": 39.7, "PW6B95-D3(BJ)": 29.9, "PBE0-D3(BJ)": 22.1, "r²SCAN-D4": 12.0}}, "reacting_bonds": ["Ru–F 1.83 Å, order 0.83"], "charges_e": ["Ru +1.00"], "dipole_D": 2.36, "symmetry_number": 4}, "Si2H6": {"spin": "singlet", "reacting_bonds": ["Si–H 1.49 Å, order 0.95"], "charges_e": ["Si +0.20"], "dipole_D": 0.0, "symmetry_number": 6}, "RuH(O)F3": {"spin": "singlet", "reacting_bonds": ["Ru–H 1.56 Å, order 0.89"], "charges_e": ["Ru +0.88"], "dipole_D": 2.66, "symmetry_number": 1}, "SiH3SiH2F": {"spin": "singlet", "reacting_bonds": ["Si–F 1.61 Å, order 1.06"], "charges_e": ["Si +0.33"], "dipole_D": 1.31, "symmetry_number": 1}}, "reaction_enthalpy_at_298_K_kJ_mol": {"ωB97M-V": -158.6, "PW6B95-D3(BJ)": -151.0, "PBE0-D3(BJ)": -145.8, "r²SCAN-D4": -127.4, "CCSD(T)": -160.2, "range": "32.8 kJ/mol, 22% of their mean size", "signs": "agree"}, "of_which_zero_point_kJ_mol": 2.8, "reaction_entropy_at_298_K_J_mol_K": 32.2, "ωB97M-V_reaction_free_energy_at_1_bar_kJ_mol": {"100 °C": -170.5, "200 °C": -173.4, "300 °C": -176.3, "400 °C": -179.1}, "paths": [{"whole_spin": "singlet", "tries": 192, "path": "The lowest found, which DFT didn't confirm whole, so it has no rate. A lower one may exist.", "stages": [{"no_saddle_in_DFT": "The potential has one between the reactants' complex and the products' complex. DFT converged one from it, but its descents didn't reach those minima.", "electronic_energy_of_the_potentials_saddle_over_the_free_reactants_kJ_mol": {"ωB97M-V": 24.5, "PW6B95-D3(BJ)": 17.4, "PBE0-D3(BJ)": 21.1, "r²SCAN-D4": 7.1, "range": "17.4 kJ/mol, 99% of their mean size", "signs": "agree"}}]}], "doubts": ["Some of these results are doubtful; see the notes after them."], "notes_on_the_results": {"doubts": ["In ωB97X-D3(BJ) RuH(O)F3 has a triplet form at least 104 kJ/mol lower, in which a new H–O bond has formed, so it may not last.", "On the potential the singlet saddle's descent towards the reactants stops in a strained form, about 28 kJ/mol over them. The way between the two wasn't sought, so the barrier may be higher."]}, "run_times": ["search over shapes, conformers and spins, with the learned potential OrbMol-v2, 4 runs (6 to 8 atoms): 16 to 29 s each on 4 vCPUs (AMD EPYC, Intel Xeon).", "ωB97X-D3(BJ) relaxations and vibrations, and single points in four functionals, in PySCF, 2 runs (6 atoms): 1,578 to 3,253 s each on 16 vCPUs (AMD EPYC).", "ωB97X-D3(BJ) relaxations and vibrations, and single points in four functionals, in PySCF, 2 runs (8 atoms): 60 to 95 s each on 4 vCPUs (AMD EPYC).", "search for a reaction's path, with the learned potential OrbMol-v2, 2 runs (14 atoms): 385 to 624 s each on 16 vCPUs (AMD EPYC).", "ωB97X-D3(BJ) saddle search and vibrations, and single points in four functionals, in PySCF (14 atoms): 7,267 s on 16 vCPUs (AMD EPYC).", "CCSD(T) in a triple-zeta basis, and MP2 in that and a quadruple-zeta one, in PySCF, 2 runs (6 atoms): 260 to 455 s each on 8 vCPUs (AMD EPYC, Intel Xeon).", "CCSD(T) in a triple-zeta basis, and MP2 in that and a quadruple-zeta one, in PySCF, 2 runs (8 atoms): 59 to 89 s each on 4 vCPUs (AMD EPYC)."]}